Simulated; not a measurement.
{"subject": "Segregation of Mg to the Σ9 (111)/(-1-15)[1-10] asymmetric tilt boundary of Cu (fcc)", "series": ["Guests at the Σ9 (111)/(-1-15)[1-10] asymmetric tilt boundary of Cu (fcc), in which the guest changes", "Mg at the grain boundaries of Cu (fcc), in which the boundary changes", "Mg at the Σ9 (111)/(-1-15)[1-10] asymmetric tilt boundary of fcc metals, in which the host changes"], "method": "Plane-wave PAW r²SCAN, at a cutoff of 450 eV, with no spin–orbit coupling, zero-point energy or entropy. The periodic cell has 216 sites and one guest for every 1.00 nm² of the boundary, 7.6 Å from its images. Its size is fixed, and its second boundary, whose atoms are held, is 13.3 Å away. The learned potential PET-MAD proposed forms at the boundary from 36 starts. r²SCAN relaxed 7 of those forms, mostly the likeliest to be lowest. The perfect crystal, in a cell of 108 sites, was searched likewise. The starts had the guest both on sites and in holes, and an atom that it replaces goes to the perfect crystal. A guest beside a vacancy wasn't tried, and a large one may lie lower there. Relaxations ran to 0.015 eV/Å, looser than the program's default, on 3 k-points with a Gaussian smearing of 0.25 eV. Each energy is a single point on 24 k-points, at a smearing of 0.15 eV, with a search for lower electronic states, extrapolated to no smearing. In those the program solves a few k-points and interpolates to the rest, which isn't its default, and the search's trials take a coarser mesh. The other cells' meshes are about as dense. The other methods are such single points on r²SCAN's lowest structures, scaled to their own volume of Cu: PBEsol (360 eV, lengths × 0.9964) and RPBE (360 eV, lengths × 1.0269). Neighbours are an element's atoms up to 1.25 times as far as its nearest. A segregation energy is a form's energy less that of the guest's lowest form in the perfect crystal, so a negative one means that the boundary binds it. Whether the guest would dissolve or precipitate isn't tested.", "known_errors": "In our tests on 14 cases in metals, twice the area moved the lowest segregation energy by 0.04 eV on average (6% of the mean size, and at most 0.20 eV), and the change in the work of separation by 0.05 eV on average (5% of the mean size, and at most 0.39 eV). Harder searches on other potentials found a form over 0.05 eV lower, in the bulk or at the boundary, in none of 40 random cases, and on the faces in 1 of 40.", "lab_check": "This sort missed its lab check, of segregation energies in metals. Differences between guests' enthalpies in one metal were off by 0.43 eV, or 139% of their measured size. The median of three of our higher-energy boundaries stood for a polycrystal. Ours is the lowest site's energy at 0 K, while a measurement is made hot, and averages over many sites.", "clean_boundary": {"method": "r²SCAN", "crystal": "fcc", "sigma": 9, "disorientation_deg": 38.94, "energy_J_m2": 0.731, "excess_volume_A": 0.14, "work_of_separation_J_m2": 2.71, "roomiest_hole_radius_A": 1.91, "roomiest_hole_radius_in_the_bulk_A": 1.79, "repeat_in_coincidence_cells": 2, "found_by": "A search of 11,649 trials on interatomic potentials, ranked by the learned PET-MAD, varied the grains' slide, the boundary's number of atoms and its repeat, at the crystal's composition. r²SCAN relaxed the lowest candidates, and this is the lowest of those that ended soundly, or the simplest that ties with it. Another form lies within 3% of its energy. A candidate whose thin grains transformed to their middles fell lower, so this form is metastable in this cell."}, "in_the_perfect_crystal": [{"form": "in place of Cu", "r²SCAN": {"site_without_the_guest": {"neighbours": "12 Cu at a mean 2.53 Å", "Voronoi_volume_A3": 11.4}, "guest_to_neighbours_A": {"Cu": [2.58, 2.58, 2.58, 2.58, 2.58, 2.58, 2.58, 2.58, 2.58, 2.58, 2.58, 2.58]}, "guest_Voronoi_volume_A3": 12.2, "largest_move_of_the_host_A": 0.05, "guest_Bader_charge_e": 1.59}}], "at_the_boundary": [{"form": "in place of Cu, 1.1 Å from the plane (the roomiest site)", "such_places_per_nm2": 3.01, "r²SCAN": {"site_without_the_guest": {"neighbours": "13 Cu at a mean 2.64 Å", "Voronoi_volume_A3": 12.6}, "guest_to_neighbours_A": {"Cu": [2.57, 2.57, 2.59, 2.59, 2.67, 2.67, 2.68, 2.68, 2.81, 2.81, 2.84, 2.84, 2.93, 3.12]}, "guest_Voronoi_volume_A3": 13.5, "largest_move_of_the_host_A": 0.17, "guest_Bader_charge_e": 1.59, "segregation_energy_eV": -0.47}}, {"form": "in place of Cu, 1.0 Å from the plane", "such_places_per_nm2": 3.01, "r²SCAN": {"site_without_the_guest": {"neighbours": "13 Cu at a mean 2.64 Å", "Voronoi_volume_A3": 12.4}, "guest_to_neighbours_A": {"Cu": [2.53, 2.53, 2.56, 2.56, 2.62, 2.63, 2.67, 2.67, 2.82, 2.82, 2.85, 2.85, 2.99, 3.03]}, "guest_Voronoi_volume_A3": 13.2, "largest_move_of_the_host_A": 0.15, "guest_Bader_charge_e": 1.59, "segregation_energy_eV": -0.36}}, {"form": "in place of Cu, 1.2 Å from the plane", "such_places_per_nm2": 3.01, "r²SCAN": {"site_without_the_guest": {"neighbours": "13 Cu at a mean 2.63 Å", "Voronoi_volume_A3": 12.3}, "guest_to_neighbours_A": {"Cu": [2.5, 2.54, 2.54, 2.58, 2.58, 2.67, 2.67, 2.8, 2.8, 2.81, 2.81, 2.85, 2.85]}, "guest_Voronoi_volume_A3": 13.3, "largest_move_of_the_host_A": 0.13, "guest_Bader_charge_e": 1.59, "segregation_energy_eV": -0.35}}, {"form": "in place of Cu, 1.4 Å from the plane", "such_places_per_nm2": 3.01, "r²SCAN": {"site_without_the_guest": {"neighbours": "12 Cu at a mean 2.59 Å", "Voronoi_volume_A3": 12.1}, "guest_to_neighbours_A": {"Cu": [2.49, 2.55, 2.55, 2.58, 2.58, 2.66, 2.67, 2.74, 2.75, 2.83, 2.84, 2.86, 2.91]}, "guest_Voronoi_volume_A3": 13.3, "largest_move_of_the_host_A": 0.22, "guest_Bader_charge_e": 1.59, "segregation_energy_eV": -0.33}}, {"form": "in place of Cu, 3.2 Å from the plane", "such_places_per_nm2": 3.01, "r²SCAN": {"site_without_the_guest": {"neighbours": "12 Cu at a mean 2.59 Å", "Voronoi_volume_A3": 12.1}, "guest_to_neighbours_A": {"Cu": [2.48, 2.54, 2.54, 2.57, 2.58, 2.68, 2.68, 2.74, 2.74, 2.8, 2.8, 2.83, 2.89]}, "guest_Voronoi_volume_A3": 13.1, "largest_move_of_the_host_A": 0.19, "guest_Bader_charge_e": 1.59, "segregation_energy_eV": -0.3}}, {"form": "in place of Cu, 3.4 Å from the plane", "such_places_per_nm2": 3.01, "r²SCAN": {"site_without_the_guest": {"neighbours": "12 Cu at a mean 2.56 Å", "Voronoi_volume_A3": 11.9}, "guest_to_neighbours_A": {"Cu": [2.48, 2.54, 2.54, 2.57, 2.57, 2.67, 2.68, 2.71, 2.72, 2.72, 2.76, 2.77]}, "guest_Voronoi_volume_A3": 13.0, "largest_move_of_the_host_A": 0.26, "guest_Bader_charge_e": 1.59, "segregation_energy_eV": -0.2}}, {"form": "in place of Cu, 0.4 Å from the plane (the tightest site)", "such_places_per_nm2": 3.01, "r²SCAN": {"site_without_the_guest": {"neighbours": "11 Cu at a mean 2.47 Å", "Voronoi_volume_A3": 11.0}, "guest_to_neighbours_A": {"Cu": [2.47, 2.47, 2.49, 2.49, 2.53, 2.53, 2.54, 2.55, 2.55, 2.61, 2.62]}, "guest_Voronoi_volume_A3": 11.8, "largest_move_of_the_host_A": 0.12, "guest_Bader_charge_e": 1.58, "segregation_energy_eV": 0.27}}], "lowest_form": {"segregation_energy_eV": {"r²SCAN": -0.47, "PBEsol": -0.49, "RPBE": -0.4}, "agreement": "The methods agree on the sign. In r²SCAN, PBEsol and RPBE the boundary binds the guest. They span 0.09 eV, or 18% of the largest."}, "cohesion": {"method": "The cell is parted at the weakest cut that was found for the clean boundary (others may be as weak) by 13 Å of vacuum, with a dipole correction, and relaxed. The change in the work of separation is the guest's energy on the faces less that in its lowest form at the boundary (Rice and Wang's measure), so a positive one strengthens it and a negative one embrittles it. This is ideal brittle parting, with no plasticity, and it matters only as far as the guest gathers there. r²SCAN relaxed 6 of the potential's forms on the faces.", "lab_check": "This sort passed its lab check, of the sign of a guest's effect on cohesion in metals. Most of those measurements are loose, and the size of the change is unchecked.", "with_the_guest_in_its_lowest_form_on_or_just_under_either_face": {"form": "in place of Cu, in the outermost plane of a face", "r²SCAN": {"site_without_the_guest": {"neighbours": "8 Cu at a mean 2.52 Å"}, "guest_off_that_site_A": 0.42, "guest_to_neighbours_A": {"Cu": [2.62, 2.62, 2.7, 2.72, 2.75, 2.75, 2.78, 2.79]}, "largest_move_of_the_host_A": 0.11, "guest_Bader_charge_e": 1.47, "change_in_work_function_eV": -0.15, "segregation_energy_eV": -0.82}, "change_in_work_of_separation_eV_per_guest": {"r²SCAN": -0.35, "PBEsol": -0.39, "RPBE": -0.12}, "at_this_coverage": {"r²SCAN": {"J_m2": -0.06, "percent_of_the_clean_work": -2.1}}, "agreement": "The methods agree on the sign. In r²SCAN, PBEsol and RPBE it lowers the work of separation of the boundary. They span 0.27 eV, or 69% of the largest."}, "with_the_guest_left_where_that_cut_finds_it": {"form": "in place of Cu, 0.6 Å beyond the outermost plane of a face", "r²SCAN": {"site_without_the_guest": {"neighbours": "9 Cu at a mean 2.52 Å"}, "guest_off_that_site_A": 0.56, "guest_to_neighbours_A": {"Cu": [2.62, 2.62, 2.65, 2.65, 2.65, 2.65, 2.93, 2.94, 2.94]}, "largest_move_of_the_host_A": 0.09, "guest_Bader_charge_e": 1.48, "change_in_work_function_eV": -0.16, "segregation_energy_eV": -0.6}, "change_in_work_of_separation_eV_per_guest": {"r²SCAN": -0.13, "PBEsol": -0.15, "RPBE": 0.04}, "at_this_coverage": {"r²SCAN": {"J_m2": -0.02, "percent_of_the_clean_work": -0.8}}, "agreement": "In r²SCAN and PBEsol it lowers the work of this parting, which isn't the easiest. In RPBE the value is within 0.05 eV of zero. They span 0.19 eV, or 127% of the largest."}}, "structure": {"about": "The lowest form at the boundary, relaxed in r²SCAN, in Å, from the guest outwards. The boundary is normal to z.", "cell": [[7.585, 0.0, 0.0], [0.0, 13.138, 0.0], [0.0, 6.147, 25.054]], "atoms": "Mg 0.00 0.00 0.00; Cu 2.57 -0.05 -0.01; Cu -2.57 -0.04 -0.01; Cu 1.29 2.17 -0.57; Cu -1.30 2.17 -0.57; Cu -1.28 -2.30 -0.47; Cu 1.28 -2.30 -0.47; Cu -1.29 -1.50 1.81; Cu 1.29 -1.50 1.81; Cu 1.27 0.61 -2.43; Cu -1.28 0.61 -2.43; Cu 1.27 0.91 2.37; Cu -1.29 0.91 2.36; Cu 0.00 -1.55 -2.48; Cu -0.01 2.79 1.39; Cu 0.00 2.84 -2.57; Cu 2.52 -1.54 -2.47; Cu -2.53 -1.54 -2.47; Cu 0.00 -0.72 3.84; Cu 2.52 2.81 1.40; Cu -2.54 2.81 1.40; Cu 3.79 2.11 -0.53; Cu 0.00 4.38 -0.54; Cu 1.27 -3.99 1.42; Cu -1.27 -3.99 1.42; Cu -3.79 -2.27 -0.47; Cu -3.79 -1.48 1.79; Cu 0.00 -4.45 -0.58; Cu 3.79 0.59 -2.40; Cu 0.00 -3.12 3.28; Cu 3.79 0.90 2.31; Cu 2.54 2.84 -2.57; Cu -2.54 2.84 -2.57; Cu 2.53 -0.72 3.85; Cu -2.54 -0.72 3.85; Cu 1.26 -3.74 -2.58; Cu -1.27 -3.74 -2.58; Cu -0.01 1.33 -4.53; Cu 1.26 -0.84 -4.54; Cu -1.27 -0.84 -4.54; Cu -0.01 1.62 4.53; Cu 1.25 3.37 3.39; Cu -1.27 3.37 3.39; Cu 2.54 4.38 -0.54; Cu -2.54 4.38 -0.54; Cu -2.53 -4.46 -0.59; Cu 2.54 -4.46 -0.59; Cu 2.53 -3.12 3.29; Cu -2.53 -3.12 3.29; Cu 2.53 1.34 -4.53; Cu -2.54 1.34 -4.53; Cu 1.25 5.00 1.54; Cu -1.27 5.00 1.54; Cu 2.52 1.62 4.53; Cu -2.54 1.62 4.53; Cu -0.01 -3.03 -4.60; Cu -3.79 -3.98 1.42; Cu 1.26 5.04 -2.57; Cu -1.27 5.04 -2.57; Cu 3.79 -3.73 -2.58; Cu 1.26 -2.42 5.27; Cu -1.27 -2.42 5.27; Cu 1.26 3.55 -4.60; Cu -1.27 3.55 -4.60; Cu 3.79 -0.84 -4.53; Cu 2.52 -3.02 -4.59; Cu -2.53 -3.02 -4.59; Cu 1.26 -0.02 5.93; Cu -1.27 -0.02 5.93; Cu 3.78 3.37 3.39; Cu 0.00 -6.01 2.10; Cu 3.78 5.01 1.55; Cu 0.00 -5.95 -2.53; Cu -0.01 -0.12 -6.60; Cu -1.26 -6.56 -0.32; Cu 1.27 -6.56 -0.32; Cu 1.26 -4.97 4.30; Cu -1.27 -4.97 4.30; Cu -0.01 4.15 5.36; Cu 3.79 5.05 -2.57; Cu 2.53 -6.00 2.10; Cu -2.53 -6.00 2.10; Cu 3.79 -2.42 5.28; Cu 2.52 -5.95 -2.53; Cu 3.78 3.56 -4.61; Cu -2.53 -5.95 -2.53; Cu 1.26 2.06 -6.60; Cu -1.27 2.06 -6.60; Cu 3.78 -0.02 5.93; Cu -1.26 5.77 3.86; Cu 1.27 5.77 3.86; Cu 2.52 -0.12 -6.60; Cu -2.54 -0.12 -6.60; Cu 1.26 -5.22 -4.61; Cu -1.27 -5.22 -4.61; Cu 1.25 2.41 6.57; Cu -1.28 2.41 6.57; Cu 1.26 -2.31 -6.61; Cu -1.27 -2.31 -6.61; Cu 2.52 4.15 5.36; Cu -2.54 4.15 5.36; Cu -0.01 -1.69 7.32; Cu -3.79 -6.56 -0.32; Cu 3.79 -4.98 4.31; Cu -0.01 -4.21 6.44; Cu 3.78 2.06 -6.60; Cu -3.79 5.77 3.86; Cu -0.01 4.27 -6.66; Cu 3.78 -5.22 -4.61; Cu 2.52 -1.69 7.32; Cu -2.54 -1.69 7.32; Cu 3.78 2.41 6.58; Cu 3.78 -2.31 -6.61; Cu -0.01 0.74 7.96; Cu -0.01 -4.50 -6.68; Cu 2.52 -4.21 6.44; Cu -2.54 -4.21 6.44; Cu 2.52 4.27 -6.66; Cu -2.54 4.27 -6.66; Cu 2.52 0.74 7.97; Cu -2.54 0.74 7.97; Cu 2.52 -4.50 -6.67; Cu -2.54 -4.50 -6.67; Cu -0.01 -7.39 -4.64; Cu -0.01 -1.61 -8.63; Cu 1.25 0.61 -8.68; Cu -1.28 0.61 -8.68; Cu -0.01 6.55 5.89; Cu 1.25 4.90 7.41; Cu -1.27 4.90 7.41; Cu 2.52 -7.39 -4.64; Cu -2.54 -7.39 -4.64; Cu -0.01 2.76 -8.67; Cu 2.51 -1.61 -8.63; Cu -2.54 -1.61 -8.63; Cu -0.01 3.14 8.61; Cu 2.52 6.55 5.89; Cu -2.53 6.55 5.89; Cu 1.25 -3.46 8.48; Cu -1.28 -3.46 8.48; Cu 2.51 2.76 -8.67; Cu -2.54 2.76 -8.67; Cu 3.78 0.61 -8.68; Cu 2.51 3.14 8.61; Cu 1.25 -0.90 9.38; Cu -2.54 3.14 8.61; Cu -1.27 -0.90 9.38; Cu 1.25 -6.66 -6.72; Cu -1.27 -6.66 -6.72; Cu 1.25 -3.79 -8.72; Cu -1.28 -3.79 -8.72; Cu 3.78 4.90 7.41; Cu 3.78 -3.46 8.48; Cu 3.78 -0.90 9.38; Cu 3.78 -6.66 -6.72; Cu 1.25 1.44 10.05; Cu -1.28 1.44 10.05; Cu 3.78 -3.79 -8.72; Cu -0.01 -5.92 -8.85; Cu 1.25 -0.91 -10.63; Cu -1.28 -0.91 -10.63; Cu -0.01 -2.68 10.43; Cu 3.78 1.44 10.05; Cu 1.25 7.28 7.96; Cu -1.28 7.28 7.96; Cu -0.02 1.21 -10.86; Cu 2.51 -5.92 -8.85; Cu -2.54 -5.92 -8.85; Cu 2.52 -2.68 10.43; Cu -2.54 -2.68 10.43; Cu -0.01 5.67 9.55; Cu -0.02 -3.09 -10.72; Cu 2.51 1.21 -10.86; Cu -2.55 1.21 -10.86; Cu 1.25 3.42 -10.69; Cu -1.28 3.42 -10.69; Cu 3.78 -0.91 -10.63; Cu 1.25 3.83 10.59; Cu -1.28 3.83 10.59; Cu 2.52 5.67 9.55; Cu -2.54 5.67 9.55; Cu 3.78 7.28 7.96; Cu 2.51 -3.09 -10.72; Cu -2.55 -3.09 -10.72; Cu -0.02 -0.16 11.60; Cu 3.78 3.42 -10.69; Cu 2.51 -0.16 11.60; Cu -2.55 -0.16 11.60; Cu 3.78 3.83 10.59; Cu 1.25 -8.15 -8.71; Cu -1.28 -8.15 -8.71; Cu -0.02 2.22 12.08; Cu 1.25 -5.28 -11.15; Cu -1.28 -5.28 -11.15; Cu 3.78 -8.15 -8.71; Cu 2.51 2.22 12.08; Cu -2.55 2.22 12.08; Cu 1.25 -2.11 12.41; Cu -1.28 -2.11 12.41; Cu -0.02 8.06 9.99; Cu 3.78 -5.28 -11.15; Cu -0.02 -7.44 -10.75; Cu 2.51 8.06 9.99; Cu -2.55 8.06 9.99; Cu 3.78 -2.11 12.41; Cu -0.02 4.72 12.43; Cu 2.51 -7.44 -10.75; Cu -2.55 -7.44 -10.75; Cu 2.51 4.72 12.43; Cu -2.55 4.72 12.43; Cu 1.25 6.73 11.76; Cu -1.28 6.73 11.76; Cu 3.78 6.73 11.76; Cu -0.02 8.86 12.29; Cu 2.51 8.86 12.29; Cu -2.55 8.86 12.29"}, "run_times": ["relaxations with the learned potential PET-MAD, which propose the guest's sites, 3 runs (108 to 216 atoms): 161 to 845 s each on 16 vCPUs (AMD EPYC, Intel Xeon).", "r²SCAN relaxation, 4 runs (108 to 109 atoms): 95 to 590 s each on 8 vCPUs (AMD EPYC).", "r²SCAN single point, with a search for lower electronic states, in the DFT code (108 atoms): 354 s on 16 vCPUs (AMD EPYC).", "r²SCAN single point, with a search for lower electronic states, in the DFT code, 3 runs (108 to 216 atoms): 30 to 88 s each on one H200.", "PBEsol stresses of the perfect crystal, for its lattice, in the DFT code (1 atoms): 4 s on 16 vCPUs (AMD EPYC).", "PBEsol single point, with a search for lower electronic states, in the DFT code, 2 runs (108 atoms): 319 to 541 s each on 8 vCPUs (AMD EPYC).", "RPBE stresses of the perfect crystal, for its lattice, in the DFT code (1 atoms): 5 s on 16 vCPUs (AMD EPYC).", "RPBE single point, with a search for lower electronic states, in the DFT code, 2 runs (108 atoms): 466 to 658 s each on 8 vCPUs (AMD EPYC).", "r²SCAN relaxation (216 atoms): 10 s on one H200.", "r²SCAN relaxation, 9 runs (216 atoms): 136 to 419 s each on 16 vCPUs (AMD EPYC, AMD EPYC 9755, Intel Xeon).", "r²SCAN single point, with a search for lower electronic states, in the DFT code, 7 runs (216 atoms): 716 to 1,296 s each on 32 vCPUs (AMD EPYC, Intel Xeon).", "PBEsol single point, with a search for lower electronic states, in the DFT code, 3 runs (216 atoms): 32 to 35 s each on one H100.", "PBEsol single point, with a search for lower electronic states, in the DFT code (216 atoms): 782 s on 16 vCPUs (AMD EPYC).", "RPBE single point, with a search for lower electronic states, in the DFT code, 3 runs (216 atoms): 30 to 37 s each on one H100.", "RPBE single point, with a search for lower electronic states, in the DFT code, 2 runs (216 atoms): 25 to 34 s each on one H200.", "r²SCAN relaxation, 7 runs (216 to 217 atoms): 13 to 16 s each on one H100.", "r²SCAN single point, with a search for lower electronic states, in the DFT code, 3 runs (216 atoms): 80 to 90 s each on one H100.", "PBEsol single point, with a search for lower electronic states, in the DFT code (216 atoms): 34 s on one H200."]}